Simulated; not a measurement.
{"property": "how strain changes a point defect's energies", "host": "orthorhombic Si2N2O", "formula": "Si2N2O", "defect": "Ni on a site of Si", "symbol": "Ni_Si", "method": "Plane-wave PAW DFT, in a supercell of 160 sites with one k-point away from Γ, Gaussian smearing of 0.01 eV and no symmetry, at 0 K and without vibrations, dispersion or spin–orbit coupling. Each charge starts from its own lowest site, structure and spin, which a search of many sites, rebonded shapes and random moves had found in r²SCAN and HSE06, without strain. HSE06 relaxed the atoms to 0.005 eV/Å without strain, and to 0.01 at each strain of the series. DD-r²SCAN and r²SCAN each moved the atoms again, without strain. Each method has its own lattice and elastic constants, and its cutoff's middle is 510 eV in HSE06, 570 eV in DD-r²SCAN and 570 eV in r²SCAN. DD-r²SCAN is a dielectric-dependent global hybrid on r²SCAN, whose 31.1% of exact exchange is the inverse of r²SCAN's optical permittivity. Each relaxed cell was searched for lower electronic states, with an open shell's net spin held. A strained one starts from the unstrained structure and magnetic order, so another form may come lower under strain. Dipoles come from the stress less the perfect supercell's, averaged over the defect's own symmetry. Charged formation energies have Kumagai and Oba's correction, with r²SCAN's static permittivity and its slope in the strain. Their dipoles take the band edge's own slope, in place of the program's estimated offset.", "known_error": "Against measurements, and as a share of their mean size, HSE06 missed the volumes of 12 dopants in Si, Ge, GaAs and diamond by 20% on average, the pressure shifts of 16 levels in Si, Ge, GaAs and InP by 19%, and the traceless dipoles of 6 defects in Si and diamond by 26%, with every clear sign right. Most of those levels' shifts are largely the band's own. No other host was checked, and so no oxide or nitride.", "definitions": "Strain and stress are positive in tension. The conventional cell's a lies along x and its b in the plane of x and y, and tensors are listed as xx, yy, zz, yz, xz and xy. The elastic dipole is minus the formation energy's slope in the strain, with the atoms' chemical potentials fixed. The relaxation volume is that energy's slope in the pressure, where 1 Å³ is 6.24 meV/GPa. It's the crystal's change of volume at a fixed number of sites. An atom's listed neighbours are only its nearest, and may leave out bonds that are over about a tenth longer. A charged defect's values depend on where its electrons go, and have the Fermi level tied to the valence band's top unless they name the conduction band. Where a strain splits either edge, dipoles and slopes take its mean, while the series takes the highest valence state and the lowest conduction one. Under biaxial strain the crystal is a film on the named plane with a free face, and under uniaxial stress a bar along the named direction with free sides, both by linear elasticity. The values hold only for the printed form and its copies under the host's symmetry. Any form on an unlike site or along an unlike bond wasn't strained, though it can lie close in energy and have slopes of the other sign.", "notes": ["At the charge 0: Another spin lay close in the search, so the spin is uncertain.", "By the search it can also take the charge +1, at which it wasn't strained.", "All the methods share a supercell and k-point that needn't have the host's symmetry. Where an unpaired electron has nearly equal orbitals to choose from, that can pick one or turn the dipole."], "host_crystal": {"space_group": "Cmc2_1", "a_b_c_Å": {"HSE06": [8.887, 5.506, 4.857], "DD-r²SCAN": [8.832, 5.474, 4.829], "r²SCAN": [8.885, 5.501, 4.856]}, "volume_per_atom_Å3": {"HSE06": 11.88, "DD-r²SCAN": 11.67, "r²SCAN": 11.87}, "bulk_modulus_GPa": {"HSE06": 143, "DD-r²SCAN": 147, "r²SCAN": 134}, "elastic_constants_in_HSE06_GPa": {"C11": 337, "C12": 91, "C13": 59, "C22": 260, "C23": 39, "C33": 337, "C44": 143, "C55": 64, "C66": 80}, "band_gap_eV": {"HSE06": 6.59, "DD-r²SCAN": 8.2, "r²SCAN": 5.63}, "gap_under_pressure_meV_per_GPa": {"HSE06": 57.8, "DD-r²SCAN": 63.2, "r²SCAN": 66.4}, "dipole_to_add_per_unit_charge_for_the_conduction_band_in_HSE06_eV": [11.1, 5.8, 9.1, 0.0, 0.0, 0.0]}, "states": [{"charge": 0, "net_spin_μB": 4, "structure_in_HSE06": {"point_group_within_0.04_Å": "1", "in_words": "One Ni has 1 O at 1.77 Å and 3 N at 1.83 to 1.90 Å, and lies on a site of Si, which in the perfect crystal has 4 neighbours at a mean 1.70 Å. The largest moments, in μB, are 2.06 on Ni, 0.74 on N, 0.27 on N and 0.24 on N.", "nearest_atoms_Å": ["Ni 0.00 0.00 0.00", "O 1.69 0.47 -0.23", "N -1.12 1.26 -0.72", "N -0.42 -1.66 -0.71", "N -0.50 -0.23 1.82"]}, "Bader_charges_and_volumes_in_HSE06": "Ni +1.43 e and 9.3 Å³; the perfect host's N -2.39 e and 17.4 Å³; the perfect host's O -1.69 e and 17.7 Å³; the perfect host's Si +3.24 e and 3.0 Å³", "elastic_dipole_eV": {"HSE06": [8.7, 4.7, 6.3, -0.8, -0.1, 1.2], "DD-r²SCAN": [8.9, 4.8, 6.9, -0.9, 0.2, 1.4], "r²SCAN": [7.5, 3.7, 5.4, -1.0, -0.3, 0.7]}, "relaxation_volume_Å3": {"HSE06": 7.0, "DD-r²SCAN": 7.1, "r²SCAN": 6.3}, "slopes_of_the_formation_energy": {"meV_per_%_of_biaxial_strain": {"(0 0 1)": {"HSE06": -115, "DD-r²SCAN": -119, "r²SCAN": -99}}, "meV_per_%_of_strain_under_uniaxial_stress": {"[1 0 0]": {"HSE06": -63, "DD-r²SCAN": -65, "r²SCAN": -57}}}}, {"charge": -1, "net_spin_μB": 3, "structure_in_HSE06": {"point_group_within_0.04_Å": "1", "in_words": "One Ni has 1 O at 1.78 Å and 3 N at 1.87 to 1.88 Å, and lies on a site of Si, which in the perfect crystal has 4 neighbours at a mean 1.70 Å. The host's other largest moves are O by 0.31 Å. The largest moments, in μB, are 2.06 on Ni, 0.19 on O, 0.17 on N and 0.17 on N.", "nearest_atoms_Å": ["Ni 0.00 0.00 0.00", "O 1.68 0.47 -0.36", "N -1.15 1.25 -0.78", "N -0.44 -0.21 1.81", "N -0.42 -1.66 -0.77"]}, "Bader_charges_and_volumes_in_HSE06": "Ni +1.46 e and 9.2 Å³", "elastic_dipole_eV": {"HSE06": [11.6, 5.8, 8.1, -1.0, -0.6, 0.0], "DD-r²SCAN": [12.1, 6.1, 8.4, -1.0, -0.7, -0.1], "r²SCAN": [11.2, 5.7, 8.1, -1.0, -0.7, 0.0]}, "relaxation_volume_Å3": {"HSE06": 9.0, "DD-r²SCAN": 9.1, "r²SCAN": 9.5}, "relaxation_volume_with_the_Fermi_level_at_the_conduction_band_Å3": {"HSE06": -0.2, "DD-r²SCAN": -1.0, "r²SCAN": -1.2}, "slopes_of_the_formation_energy": {"meV_per_%_of_biaxial_strain": {"(0 0 1)": {"HSE06": -151, "DD-r²SCAN": -159, "r²SCAN": -149}}, "meV_per_%_of_strain_under_uniaxial_stress": {"[1 0 0]": {"HSE06": -86, "DD-r²SCAN": -90, "r²SCAN": -85}}}}, {"charge": -2, "net_spin_μB": 2, "structure_in_HSE06": {"point_group_within_0.04_Å": "1", "in_words": "One Ni has 1 O at 1.88 Å and 3 N at 1.93 to 1.96 Å, and lies 0.19 Å from a site of Si, which in the perfect crystal has 4 neighbours at a mean 1.70 Å. The host's other largest moves are O by 0.53 Å. The largest moments, in μB, are 1.71 on Ni.", "nearest_atoms_Å": ["Ni 0.00 0.00 0.00", "O 1.68 0.51 -0.66", "N -0.55 -0.23 1.83", "N -1.27 1.25 -0.83", "N -0.49 -1.71 -0.82"]}, "Bader_charges_and_volumes_in_HSE06": "Ni +1.21 e and 10.6 Å³", "elastic_dipole_eV": {"HSE06": [17.7, 8.9, 12.9, -1.3, -3.0, 0.2], "DD-r²SCAN": [19.1, 9.3, 13.5, -1.3, -3.0, 0.2], "r²SCAN": [17.2, 8.9, 12.9, -1.2, -3.1, 0.3]}, "relaxation_volume_Å3": {"HSE06": 14.0, "DD-r²SCAN": 14.4, "r²SCAN": 14.8}, "relaxation_volume_with_the_Fermi_level_at_the_conduction_band_Å3": {"HSE06": -4.6, "DD-r²SCAN": -5.9, "r²SCAN": -6.5}, "slopes_of_the_formation_energy": {"meV_per_%_of_biaxial_strain": {"(0 0 1)": {"HSE06": -229, "DD-r²SCAN": -248, "r²SCAN": -229}}, "meV_per_%_of_strain_under_uniaxial_stress": {"[1 0 0]": {"HSE06": -131, "DD-r²SCAN": -143, "r²SCAN": -129}}}}], "levels": [{"transition": "(0/-1)", "above_the_valence_band_eV": {"HSE06": 1.09, "DD-r²SCAN": 1.94, "r²SCAN": 0.83}, "growth_of_its_distance_from_the_valence_band_meV_per_GPa": {"HSE06": 13, "DD-r²SCAN": 13, "r²SCAN": 20}, "growth_of_its_distance_from_the_conduction_band_meV_per_GPa": {"HSE06": 45, "DD-r²SCAN": 51, "r²SCAN": 46}}, {"transition": "(-1/-2)", "above_the_valence_band_eV": {"HSE06": 3.36, "DD-r²SCAN": 4.04, "r²SCAN": 3.06}, "growth_of_its_distance_from_the_valence_band_meV_per_GPa": {"HSE06": 31, "DD-r²SCAN": 33, "r²SCAN": 33}, "growth_of_its_distance_from_the_conduction_band_meV_per_GPa": {"HSE06": 27, "DD-r²SCAN": 30, "r²SCAN": 33}}], "agreement_of_the_methods": "Each of the defect's volumes and slopes has 3 methods. Of the 15 that aren't close to zero, they agree on every sign, and their range is a median 11% of the largest size. They agree on the order of the charges' volumes.", "series_in_HSE06": {"hydrostatic_pressure": {"volume_change_%": [-1.5, 0.0, 1.5], "pressure_GPa": [2.08, 0.0, -2.21], "band_gap_eV": [6.716, 6.587, 6.467], "charge_0": {"change_in_formation_energy_meV": [87, 0, -100], "mean_distance_from_Ni_to_its_1_nearest_O_Å": [1.769, 1.77, 1.771]}, "charge_-1": {"change_in_formation_energy_meV": [119, 0, -123], "mean_distance_from_Ni_to_its_1_nearest_O_Å": [1.779, 1.78, 1.782]}, "charge_-2": {"change_in_formation_energy_meV": [186, 0, -188], "mean_distance_from_Ni_to_its_1_nearest_O_Å": [1.874, 1.875, 1.877]}, "(0/-1)_above_the_valence_band_eV": [1.119, 1.088, 1.065], "(-1/-2)_above_the_valence_band_eV": [3.429, 3.361, 3.297]}, "biaxial_strain_on_(0 0 1)": {"strain_%": [-2.0, -1.0, 0.0, 1.0, 2.0], "stress_GPa": [-6.86, -3.59, 0.0, 3.87, 7.85], "volume_change_per_unit_strain": 1.71, "band_gap_eV": [6.892, 6.735, 6.587, 6.447, 6.306], "rise_of_the_valence_top_beyond_its_mean_slope_meV": [-27, -7, 0, -6, -22], "charge_0": {"change_in_formation_energy_meV": [172, 100, 0, -131, -289], "mean_distance_from_Ni_to_its_1_nearest_O_Å": [1.765, 1.767, 1.77, 1.774, 1.78]}, "charge_-1": {"change_in_formation_energy_meV": [279, 145, 0, -159, -333], "mean_distance_from_Ni_to_its_1_nearest_O_Å": [1.774, 1.777, 1.78, 1.785, 1.792]}, "charge_-2": {"change_in_formation_energy_meV": [448, 226, 0, -236, -490], "mean_distance_from_Ni_to_its_1_nearest_O_Å": [1.87, 1.872, 1.875, 1.879, 1.885]}, "(0/-1)_above_the_valence_band_eV": [1.196, 1.133, 1.088, 1.06, 1.044], "(-1/-2)_above_the_valence_band_eV": [3.531, 3.442, 3.361, 3.284, 3.204]}, "uniaxial_stress_along_[1 0 0]": {"strain_%": [-1.0, 0.0, 1.0], "stress_GPa": [-2.97, 0.0, 3.0], "volume_change_per_unit_strain": 0.53, "band_gap_eV": [6.659, 6.587, 6.501], "charge_0": {"change_in_formation_energy_meV": [58, 0, -68], "mean_distance_from_Ni_to_its_1_nearest_O_Å": [1.766, 1.77, 1.774]}, "charge_-1": {"change_in_formation_energy_meV": [81, 0, -90], "mean_distance_from_Ni_to_its_1_nearest_O_Å": [1.776, 1.78, 1.785]}, "charge_-2": {"change_in_formation_energy_meV": [121, 0, -139], "mean_distance_from_Ni_to_its_1_nearest_O_Å": [1.872, 1.875, 1.879]}, "(0/-1)_above_the_valence_band_eV": [1.111, 1.088, 1.066], "(-1/-2)_above_the_valence_band_eV": [3.401, 3.361, 3.313]}}, "run_times": ["HSE06 relaxation and search for lower states of the perfect supercell, in the DFT code (160 atoms): 24 s on one H200.", "HSE06 relaxation and search for lower states, in the DFT code, 3 runs (160 atoms): 29 to 74 s each on one H100.", "HSE06 relaxations and searches for lower states under strain of the perfect supercell, in the DFT code, 3 runs (160 atoms): 44 to 80 s each on one H200.", "HSE06 relaxations and searches for lower states under strain, in the DFT code, 3 runs (160 atoms): 195 to 307 s each on one H100.", "DD-r²SCAN relaxation and search for lower states of the perfect supercell, in the DFT code (160 atoms): 47 s on one H200.", "DD-r²SCAN relaxation and search for lower states, in the DFT code, 3 runs (160 atoms): 46 to 74 s each on one H100.", "r²SCAN relaxation and search for lower states of the perfect supercell, in the DFT code (160 atoms): 101 s on 8 vCPUs (AMD EPYC).", "r²SCAN relaxation and search for lower states, in the DFT code, 3 runs (160 atoms): 172 to 608 s each on 8 vCPUs (AMD EPYC, Intel Xeon)."]}